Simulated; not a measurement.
{"series": "Single impacts of Ar at 35 eV on bare faces of the class: group IV, along the normal, aimed at a point 0.1 Å from the middle of the widest gap between the top atoms", "what_changes": "the material or face, and with it the cell", "about": "These values are gathered from the members' own records, and the series may have further members that aren't given here. A pair of members is compared in the methods that have both. The methods disagree on it if two put it in opposite orders, each by more than any stated margin, and it's otherwise too close to tell if one is within that margin. Signs are counted likewise. A percentage is null where the mean size is within the margin. Agreement between methods doesn't show that they're right.", "quantities": [{"quantity": "the share of its energy that the projectile takes away, in %", "methods_and_checks": ["Each value is from one trajectory of a neutral atom into a slab at rest, by Born–Oppenheimer dynamics in VASP in the functional that is named. It hasn't been checked against measurements. The periodic cells are small, which can change what leaves and the damage. Such cells were tested against much larger ones with Ar, on a learned potential. Where either cell lost an atom off its top, both lost as many in about 70%. The counts of broken bonds differed by 28% of their mean. Bonds are judged by distance."], "members": [{"member": "bare Si(100), with buckled dimers (p(2×2))", "note": "In r²SCAN: The Ar is reflected, and keeps 0.92 eV (2.6% of its energy). Knocked out through the back: Si. The impact reaches the slab's back, so the slab wasn't relaxed. Its own record lists a doubt.", "r²SCAN": 2.6}, {"member": "bare Si₀.₅Ge₀.₅(100), with buckled dimers (p(2×2))", "note": "In r²SCAN: The Ar is reflected, and keeps 8.05 eV (23.0% of its energy). Nothing else leaves within 478 fs. Once relaxed, atoms of the slab that have moved by over 1 Å: 1 Ge and 2 Si (the deepest began 4.4 Å beneath the host's top), of which 1 took a like atom's place. The furthest move is 3.98 Å. Bonds between its remaining atoms that are broken: 4 Ge–Si, 3 Si–Si and 3 Ge–Ge. New ones: 6 Ge–Si and 3 Si–Si (2.20 to 2.61 Å). Its own record lists a doubt.", "r²SCAN": 23.0}]}, {"quantity": "the projectile's greatest depth beneath the host's highest atom, in Å", "methods_and_checks": ["Each value is from one trajectory of a neutral atom into a slab at rest, by Born–Oppenheimer dynamics in VASP in the functional that is named. It hasn't been checked against measurements."], "members": [{"member": "bare Si(100), with buckled dimers (p(2×2))", "note": "Its own record lists a doubt.", "r²SCAN": 3.38}, {"member": "bare Si₀.₅Ge₀.₅(100), with buckled dimers (p(2×2))", "note": "Its own record lists a doubt.", "r²SCAN": 1.89}]}, {"quantity": "the greatest kinetic energy of any of the slab's atoms, in eV", "methods_and_checks": ["Each value is from one trajectory of a neutral atom into a slab at rest, by Born–Oppenheimer dynamics in VASP in the functional that is named. It hasn't been checked against measurements."], "members": [{"member": "bare Si(100), with buckled dimers (p(2×2))", "note": "Its own record lists a doubt.", "r²SCAN": 22.44}, {"member": "bare Si₀.₅Ge₀.₅(100), with buckled dimers (p(2×2))", "note": "Its own record lists a doubt.", "r²SCAN": 14.27}]}, {"quantity": "the potential energy at the step with the greatest force on the projectile, in eV", "methods_and_checks": ["Single points in VASP on structures from one r²SCAN trajectory for each member, counted from the slab at rest and the projectile far away. All the methods share those structures, and what an impact leaves is partly chance, so their agreement doesn't make a jump between members a trend. No such energy has been checked against a measurement."], "members": [{"member": "bare Si(100), with buckled dimers (p(2×2))", "note": "Its own record lists a doubt.", "r²SCAN": 17.9, "r²SCAN+rVV10": 17.71, "PBEsol": 16.87, "RPBE": 18.39}, {"member": "bare Si₀.₅Ge₀.₅(100), with buckled dimers (p(2×2))", "note": "Its own record lists a doubt.", "r²SCAN": 21.07, "r²SCAN+rVV10": 20.84, "PBEsol": 19.81, "RPBE": 21.55}], "agreement": {"margin": 0.2, "all methods": {"on_each_member's_sign": {"agree": 2, "disagree": 0}, "on_each_pair's_order": {"agree": 1, "disagree": 0}}, "r²SCAN+rVV10 against r²SCAN": {"on_each_member's_sign": {"agree": 2, "disagree": 0}, "on_each_pair's_order": {"agree": 1, "disagree": 0}, "mean_difference": -0.21, "mean_absolute_difference_as_percent_of_the_mean_size": 1.1, "mean_absolute_difference_in_changes_between_members_as_percent_of_their_mean_size": 1.3}, "PBEsol against r²SCAN": {"on_each_member's_sign": {"agree": 2, "disagree": 0}, "on_each_pair's_order": {"agree": 1, "disagree": 0}, "mean_difference": -1.14, "mean_absolute_difference_as_percent_of_the_mean_size": 5.9, "mean_absolute_difference_in_changes_between_members_as_percent_of_their_mean_size": 7.3}, "RPBE against r²SCAN": {"on_each_member's_sign": {"agree": 2, "disagree": 0}, "on_each_pair's_order": {"agree": 1, "disagree": 0}, "mean_difference": 0.485, "mean_absolute_difference_as_percent_of_the_mean_size": 2.5, "mean_absolute_difference_in_changes_between_members_as_percent_of_their_mean_size": 0.3}}}]}